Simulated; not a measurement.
{"formula": "Ca5In2N4", "space_group": "Cmce", "property": "magnetic ground state among collinear orders", "method": {"name": "r²SCAN", "program": "dft", "known_error": "On metals with no moment on V to Ni or in an f shell in our tests, it told rightly whether a magnet has a net moment or is an antiferromagnet in 4 of 7, gave moments to 7 of 18 that have no magnetic order, and made weak magnets' moments several times too large. Its competing phases and elements may have used any of our builds. Put on one zero, their energies agreed within 0.13 meV per atom in nine of ten, but about one magnetic run in fifty ended in another state."}, "notes": ["The moments are spins alone, and a site's is that within a sphere whose radius is about 0.4 of its atom's shortest bond.", "A label such as Ca1 counts that element's sites, in the structure's order."], "caution": "Some of these results are doubtful; see the notes after them.", "structure": {"cell": {"a": 4.876, "b": 11.561, "c": 14.76}, "sites": [["Ca", "4a", 0, 0, 0], ["Ca", "8f", 0, 0.1263, 0.326], ["Ca", "8f", 0, 0.2309, 0.5753], ["In", "8f", 0, 0.0919, 0.8043], ["N", "8f", 0, 0.0913, 0.1543], ["N", "8f", 0, 0.1944, 0.926]], "relaxed_in": "r²SCAN", "starting_structure": "a guess, made by putting other elements into another crystal's structure, and relaxing or resizing it with learned potentials"}, "values": {"magnetic_order": "antiferromagnetic", "kind_of_order_is_decided_in_this_method": false, "net_moment_μB_per_formula_unit": 0.0, "site_moments_μB": {"Ca1": [0.04, -0.04], "Ca2": [0.01, -0.01], "Ca3": [0.01, -0.01], "N1": [0.01, -0.01], "N2": [0.01, -0.01]}, "list_of_orders": [{"order": "an opposed order", "energy_meV_per_magnetic_atom": -2.1}, {"order": "the ground state's order (spins opposed in all of the Ca1–Ca1 pairs at 6.27 Å)", "energy_meV_per_magnetic_atom": -1.8}, {"order": "parallel spins", "energy_meV_per_magnetic_atom": 0}]}, "ground_state": {"method": "r²SCAN", "program": "dft", "energy_above_hull_meV_per_atom": 8}, "notes_on_the_results": {"notes": ["By their coarse meshes of k-points, the list's energies can be several meV off.", "The magnetic order is undecided, since the lowest states are too close to rank with confidence. One of them has a net moment of 0.6 μB per formula unit, and the values are for another. Spins are parallel out to 4.88 Å, and opposed in all of the Ca1–Ca1 pairs at 6.27 Å and in half at 7.77 Å. Each spin is spread over several atoms or lies between them. The spin density's absolute value adds up to 0.56 μB per formula unit, and the moments within atomic spheres, without their signs, to 0.11. The state that counts as parallel spins has a net moment of 0.58 μB per formula unit. DFT often gives a metal weak moments that the real one lacks, so this one's may not be real.", "This is the lowest state found from 12 collinear starts. The list's distances and energies, per magnetic atom, are from rougher runs with fewer k-points, on the structure relaxed from parallel spins. With the full k-points, and relaxed only where that promised a gain, this state lies 1.5 meV per magnetic atom below parallel spins. Relaxing this order promised next to no gain, so its structure is the one to which the parallel start relaxed. Most of the moment lies outside the spheres of the atoms that count as magnetic, so these energies aren't couplings between those atoms' spins. The list leaves out the starts that lost their opposed spins, or that were compared only on other k-points, and some higher states. With the full k-points, the start that is lowest in the list ends 0.1 meV per magnetic atom above this order, before either is relaxed. On the structure relaxed from parallel spins, this order lies 1.5 meV per magnetic atom below them with the full k-points, and 1.6 below them with a finer mesh. The atoms that count as magnetic here are 1/5 of the Ca.", "Another opposed order of its spins, which wasn't relaxed, may lie as low, and would have somewhat different moments and bands."]}}